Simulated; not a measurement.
{"formula": "V2Te3", "space_group": "P-1", "property": "Bader charges", "method": {"name": "r²SCAN, with Bader's analysis of the density", "program": "our DFT code", "known_error": "In our tests on over 100 crystals, our DFT code's and VASP's mean charges of an element differed by 0.01 e in the median, and by about 0.3 e at most, in perchlorates, where our DFT code's match a calculation with all the electrons."}, "notes": ["Sites are numbered by element in the order of the structure's list, and are given only where an element's atoms differ by 0.05 e or more.", "A Bader charge is not an oxidation state: in a salt it's usually smaller, and in an alloy it also counts how the atoms share the space.", "Our own script averages the atoms' charges, and gives any maximum of the density on a bond between two like atoms of a non-metal or metalloid to those atoms.", "Electrons between the atoms, as in an electride, count as an atom's unless the density has a maximum there.", "The values leave out spin–orbit coupling.", "The remaining notes are on the crystal's structure and ground state.", "r²SCAN can give a metal moments that are too large, or that the real one lacks, and can choose the wrong order.", "r²SCAN's large moments on V made several metals' volumes over 5% too large in our tests."], "values": {"mean_charges_e": {"V": 1.14, "Te": -0.76}, "charges_of_unlike_sites_e": {"Te1": -0.7, "Te2": -0.75, "Te3": -0.86, "Te4": -0.77, "Te5": -0.76, "Te6": -0.73}, "mean_basin_volumes_Å3": {"V": 12.1, "Te": 34.0}}, "structure": {"cell": {"a": 7.361, "b": 7.869, "c": 9.293, "alpha": 90.24, "beta": 103.2, "gamma": 104.89}, "sites": [["V", "2i", 0.0194, 0.2463, 0.0295], ["V", "2i", 0.3066, 0.5475, 0.3226], ["V", "2i", 0.3227, 0.113, 0.316], ["V", "2i", 0.332, 0.3244, 0.8237], ["Te", "2i", 0.0283, 0.2529, 0.3201], ["Te", "2i", 0.063, 0.7718, 0.2826], ["Te", "2i", 0.2758, 0.5703, 0.0202], ["Te", "2i", 0.2823, 0.0642, 0.0199], ["Te", "2i", 0.3811, 0.5885, 0.6319], ["Te", "2i", 0.4208, 0.1129, 0.6296]], "relaxed_in": "r²SCAN", "starting_structure": "a guess, made by putting other elements into another crystal's structure, and relaxing or resizing it with learned potentials"}, "ground_state": {"method": "r²SCAN", "program": "our DFT code", "energy_above_hull_meV_per_atom": 4, "magnetic_order": "ferromagnetic"}, "run_times": {"this_property": ["Our DFT code, r²SCAN single point with Bader charges (20 atoms, 192 k-points, spin-polarised): 4.5 min on 16 vCPUs (AMD EPYC)."]}}